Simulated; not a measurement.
{"property": "how strain changes a point defect's energies", "host": "rutile GeO2", "formula": "GeO2", "defect": "Si on a site of Ge paired with a vacancy of O", "symbol": "Si_Ge–v_O", "method": "Plane-wave PAW DFT, in a supercell of 144 sites with one k-point away from Γ, Gaussian smearing of 0.01 eV and no symmetry, at 0 K and without vibrations, dispersion or spin–orbit coupling. Each charge starts from its own lowest site, structure and spin, which a search of many sites, rebonded shapes and random moves had found in r²SCAN and HSE06, without strain and with an older build. HSE06 relaxed the atoms to 0.005 eV/Å without strain, and to 0.01 at each strain of the series. DD-r²SCAN and r²SCAN each moved the atoms again, without strain. Each method has its own lattice and elastic constants, and its cutoff's middle is 510 eV in HSE06, 570 eV in DD-r²SCAN and 570 eV in r²SCAN. DD-r²SCAN is a dielectric-dependent global hybrid on r²SCAN, whose 24.9% of exact exchange is the inverse of r²SCAN's optical permittivity. G₀W₀ gives only the slope of the host's gap, on r²SCAN's orbitals and lattice and among 4×4×4 k-points, and warned that its gap or screening isn't converged. Each relaxed cell was searched for lower electronic states. A strained one starts from the unstrained structure and magnetic order, so another form may come lower under strain. Dipoles come from the stress less the perfect supercell's, averaged over the defect's own symmetry. Charged formation energies have Kumagai and Oba's correction, with r²SCAN's static permittivity and its slope in the strain. Their dipoles take the band edge's own slope, in place of the program's estimated offset.", "known_error": "Against measurements, and as a share of their mean size, HSE06 missed the volumes of 12 dopants in Si, Ge, GaAs and diamond by 20% on average, the pressure shifts of 16 levels in Si, Ge, GaAs and InP by 19%, and the traceless dipoles of 6 defects in Si and diamond by 26%, with every clear sign right. Most of those levels' shifts are largely the band's own. No other host was checked, and so no oxide or nitride.", "definitions": "Strain and stress are positive in tension. The conventional cell's a lies along x and its b in the plane of x and y, and tensors are listed as xx, yy, zz, yz, xz and xy. The elastic dipole is minus the formation energy's slope in the strain, with the atoms' chemical potentials fixed. The relaxation volume is that energy's slope in the pressure, where 1 Å³ is 6.24 meV/GPa. It's the crystal's change of volume at a fixed number of sites. An atom's listed neighbours are only its nearest, and may leave out bonds that are over about a tenth longer. So these volumes and the series leave out the new site that a vacancy's atom may take elsewhere, which its formation volume and enthalpy would include. A charged defect's values depend on where its electrons go, and have the Fermi level tied to the valence band's top unless they name the conduction band. Where a strain splits either edge, dipoles and slopes take its mean, while the series takes the highest valence state and the lowest conduction one. Under biaxial strain the crystal is a film on the named plane with a free face, and under uniaxial stress a bar along the named direction with free sides, both by linear elasticity. The values hold only for the printed form and its copies under the host's symmetry. Any form on an unlike site or along an unlike bond wasn't strained, though it can lie close in energy and have slopes of the other sign.", "notes": [], "host_crystal": {"space_group": "P4_2/mnm", "a_b_c_Å": {"HSE06": [4.408, 4.408, 2.861], "DD-r²SCAN": [4.369, 4.369, 2.844], "r²SCAN": [4.412, 4.412, 2.87]}, "volume_per_atom_Å3": {"HSE06": 9.27, "DD-r²SCAN": 9.05, "r²SCAN": 9.31}, "bulk_modulus_GPa": {"HSE06": 244, "DD-r²SCAN": 274, "r²SCAN": 241}, "elastic_constants_in_HSE06_GPa": {"C11": 330, "C12": 179, "C13": 183, "C33": 603, "C44": 158, "C66": 261}, "band_gap_eV": {"HSE06": 3.85, "DD-r²SCAN": 5.43, "r²SCAN": 2.5}, "gap_under_pressure_meV_per_GPa": {"HSE06": 52.8, "DD-r²SCAN": 52.1, "r²SCAN": 51.4, "G₀W₀": 64.3}, "dipole_to_add_per_unit_charge_for_the_conduction_band_in_HSE06_eV": [11.6, 11.6, 20.1, 0.0, 0.0, 0.0]}, "states": [{"charge": 2, "net_spin_μB": 0, "structure_in_HSE06": {"point_group_within_0.1_Å": "mm2", "in_words": "One Si has 5 O at 1.65 to 1.76 Å, and lies 0.30 Å from a site of Ge, which in the perfect crystal has 6 neighbours at a mean 1.89 Å. A site of O, which in the perfect crystal has 3 neighbours at a mean 1.88 Å, is empty, with 2 Ge at 2.09 Å and 1 Si at 2.21 Å from its middle.", "nearest_atoms_Å": ["Si 0.78 0.78 0.00", "O 1.95 1.95 0.00", "O 1.35 -0.27 1.29", "O -0.27 1.35 -1.29", "O -0.27 1.35 1.29", "O 1.35 -0.27 -1.29", "Ge -1.74 -1.74 1.59", "Ge -1.74 -1.74 -1.59"]}, "Bader_charges_and_volumes_in_HSE06": "Si +3.30 e and 3.1 Å³; the perfect host's Ge +2.64 e and 5.9 Å³; the perfect host's O -1.32 e and 11.0 Å³", "elastic_dipole_eV": {"HSE06": [0.1, 0.1, -3.0, 0.0, 0.0, 10.5], "DD-r²SCAN": [-0.8, -0.8, -2.8, 0.0, 0.0, 10.6], "r²SCAN": [-0.5, -0.5, -3.0, 0.0, 0.0, 9.9]}, "relaxation_volume_Å3": {"HSE06": -0.2, "DD-r²SCAN": -0.6, "r²SCAN": -0.6}, "relaxation_volume_with_the_Fermi_level_at_the_conduction_band_Å3": {"HSE06": 16.7, "DD-r²SCAN": 16.1, "r²SCAN": 15.8}, "slopes_of_the_formation_energy": {"meV_per_%_of_biaxial_strain": {"(0 0 1)": {"HSE06": -20, "DD-r²SCAN": -2, "r²SCAN": -8}}, "meV_per_%_of_strain_under_uniaxial_stress": {"[1 0 0]": {"HSE06": -6, "DD-r²SCAN": 0, "r²SCAN": -2}}}}, {"charge": 0, "net_spin_μB": 0, "structure_in_HSE06": {"point_group_within_0.1_Å": "mm2", "in_words": "One Si has 5 O at 1.67 to 1.76 Å, and lies 0.27 Å from a site of Ge, which in the perfect crystal has 6 neighbours at a mean 1.89 Å. A site of O, which in the perfect crystal has 3 neighbours at a mean 1.88 Å, is empty, with 2 Ge at 1.74 Å and 1 Si at 2.17 Å from its middle.", "nearest_atoms_Å": ["Si 0.77 0.77 0.00", "O 1.95 1.95 0.00", "Ge -1.59 -1.59 1.30", "Ge -1.59 -1.59 -1.30", "O 1.38 -0.25 1.30", "O -0.25 1.38 -1.30", "O -0.25 1.38 1.30", "O 1.38 -0.25 -1.30"]}, "Bader_charges_and_volumes_in_HSE06": "Si +3.28 e and 3.0 Å³", "elastic_dipole_eV": {"HSE06": [1.5, 1.5, -16.6, 0.0, 0.0, 2.9], "DD-r²SCAN": [1.0, 1.0, -18.1, 0.0, 0.0, 3.0], "r²SCAN": [1.7, 1.7, -15.5, 0.0, 0.0, 2.8]}, "relaxation_volume_Å3": {"HSE06": -0.7, "DD-r²SCAN": -1.3, "r²SCAN": -0.7}, "slopes_of_the_formation_energy": {"meV_per_%_of_biaxial_strain": {"(0 0 1)": {"HSE06": -130, "DD-r²SCAN": -130, "r²SCAN": -128}}, "meV_per_%_of_strain_under_uniaxial_stress": {"[1 0 0]": {"HSE06": -36, "DD-r²SCAN": -34, "r²SCAN": -34}}}}], "levels": [{"transition": "(+2/0)", "above_the_valence_band_eV": {"HSE06": 2.71, "DD-r²SCAN": 3.38, "r²SCAN": 1.73}, "growth_of_its_distance_from_the_valence_band_meV_per_GPa": {"HSE06": -2, "DD-r²SCAN": -2, "r²SCAN": 0}, "growth_of_its_distance_from_the_conduction_band_meV_per_GPa": {"HSE06": 54, "DD-r²SCAN": 54, "r²SCAN": 52}}], "agreement_of_the_methods": "Each of the defect's volumes and slopes has 3 methods. Of the 6 that aren't close to zero, they agree on every sign, and their range is a median 5% of the largest size.", "series_in_HSE06": {"hydrostatic_pressure": {"volume_change_%": [-1.5, 0.0, 1.5], "pressure_GPa": [3.84, 0.0, -3.49], "band_gap_eV": [4.052, 3.854, 3.665], "charge_+2": {"change_in_formation_energy_meV": [-17, 0, -5], "the_same_at_the_conduction_band_meV": [380, 0, -383], "mean_distance_from_Si_to_its_5_nearest_O_Å": [1.732, 1.738, 1.743], "mean_distance_from_an_empty_site_of_O_to_its_neighbours_Å": [2.116, 2.129, 2.14]}, "charge_0": {"change_in_formation_energy_meV": [-26, 0, 9], "mean_distance_from_Si_to_its_5_nearest_O_Å": [1.738, 1.743, 1.747], "mean_distance_from_an_empty_site_of_O_to_its_neighbours_Å": [1.864, 1.888, 1.911]}, "(+2/0)_above_the_valence_band_eV": [2.709, 2.714, 2.721]}, "biaxial_strain_on_(0 0 1)": {"strain_%": [-2.0, -1.0, 0.0, 1.0, 2.0], "stress_GPa": [-8.97, -4.23, 0.0, 3.73, 6.98], "volume_change_per_unit_strain": 1.39, "band_gap_eV": [4.126, 3.977, 3.854, 3.756, 3.685], "rise_of_the_valence_top_beyond_its_mean_slope_meV": [-15, -4, 0, -4, -15], "charge_+2": {"change_in_formation_energy_meV": [-63, -8, 0, -42, -131], "the_same_at_the_conduction_band_meV": [482, 239, 0, -238, -468], "mean_distance_from_Si_to_its_5_nearest_O_Å": [1.732, 1.735, 1.738, 1.74, 1.741], "mean_distance_from_an_empty_site_of_O_to_its_neighbours_Å": [2.111, 2.12, 2.129, 2.136, 2.143]}, "charge_0": {"change_in_formation_energy_meV": [208, 118, 0, -141, -300], "mean_distance_from_Si_to_its_5_nearest_O_Å": [1.741, 1.742, 1.743, 1.743, 1.744], "mean_distance_from_an_empty_site_of_O_to_its_neighbours_Å": [1.837, 1.863, 1.888, 1.911, 1.934]}, "(+2/0)_above_the_valence_band_eV": [2.849, 2.777, 2.714, 2.664, 2.629]}, "uniaxial_stress_along_[1 0 0]": {"strain_%": [-1.0, 0.0, 1.0], "stress_GPa": [-2.19, 0.0, 2.19], "volume_change_per_unit_strain": 0.38, "band_gap_eV": [3.891, 3.854, 3.829], "rise_of_the_valence_top_beyond_its_mean_slope_meV": [-7, 0, -6], "charge_+2": {"change_in_formation_energy_meV": [-12, 0, -21], "the_same_at_the_conduction_band_meV": [62, 0, -70], "mean_distance_from_Si_to_its_5_nearest_O_Å": [1.737, 1.738, 1.738], "mean_distance_from_an_empty_site_of_O_to_its_neighbours_Å": [2.127, 2.129, 2.131]}, "charge_0": {"change_in_formation_energy_meV": [34, 0, -38], "mean_distance_from_Si_to_its_5_nearest_O_Å": [1.742, 1.743, 1.743], "mean_distance_from_an_empty_site_of_O_to_its_neighbours_Å": [1.881, 1.888, 1.895]}, "(+2/0)_above_the_valence_band_eV": [2.737, 2.714, 2.705]}}, "run_times": ["HSE06 relaxation and search for lower states of the perfect supercell, in the DFT code (144 atoms): 21 s on one H200.", "HSE06 relaxation and search for lower states, in the DFT code, 2 runs (143 atoms): 25 to 57 s each on one H100.", "HSE06 relaxations and searches for lower states under strain of the perfect supercell, in the DFT code, 2 runs (144 atoms): 35 to 42 s each on one H200.", "HSE06 relaxations and searches for lower states under strain of the perfect supercell, in the DFT code (144 atoms): 75 s on one H100.", "HSE06 relaxations and searches for lower states under strain, in the DFT code, 2 runs (143 atoms): 144 to 152 s each on one H100.", "DD-r²SCAN relaxation and search for lower states of the perfect supercell, in the DFT code (144 atoms): 28 s on one H200.", "DD-r²SCAN relaxation and search for lower states, in the DFT code, 2 runs (143 atoms): 33 to 43 s each on one H100.", "r²SCAN relaxation and search for lower states of the perfect supercell, in the DFT code (144 atoms): 155 s on 8 vCPUs (Intel Xeon).", "r²SCAN relaxation and search for lower states, in the DFT code, 2 runs (143 atoms): 130 to 191 s each on 8 vCPUs (Intel Xeon)."]}